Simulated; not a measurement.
{"property": "nucleation of a metal on a surface: a small cluster, flat against heaped", "metal": "W", "atoms": 2, "substrate": "bare monoclinic HfO₂(-111)", "series": ["W clusters on bare monoclinic HfO₂(-111), by the number of atoms", "Clusters of 2 atoms on bare monoclinic HfO₂(-111), by the metal", "Clusters of 2 W atoms, by the substrate"], "slab": "The slab was cut from the bulk crystal, with 3 trilayers, of which the lowest is held. Its back is bare and relaxed. Its cell has 108 atoms.", "method": "Plane-wave PAW DFT, with a dipole correction, a 2×2 k-mesh and 0.03 eV of Gaussian smearing, from which the energies are extrapolated to none. r²SCAN+rVV10 (cutoff 570 eV) chose the structures. PBEsol (510 eV) and rev-vdW-DF2 (510 eV) relaxed those again wherever they give a value, with no wider search. All are on r²SCAN+rVV10's lattice. HSE06+D3(BJ) (510 eV) gives single points on r²SCAN+rVV10's structures. In the DFT code each final energy had a search for lower electronic states with collinear spins, which doesn't try every magnetic order. There is no spin–orbit, zero-point or thermal term, and no vibrations were calculated. The free atom is in each method's lowest state, which needn't be the real atom's.", "search": "The learned potentials PET-MAD-S v1.6.0 and PET-OMat-S v1.0.0 (with D3) and a third one relaxed 350 random, grown and altered starts, and any that split or came within 4.3 Å of its periodic image was dropped. r²SCAN+rVV10 at 450 eV on a 1×1 k-mesh shifted off Γ began to relax 18 of their low structures, and went on with 8, of which 3 had the full settings. A potential also chose some of the relaxations' steps, but every structure here ends on DFT's own forces (at most 0.06 eV/Å, or 0.08 in the other relaxed methods).", "definitions": "A cluster is heaped if an atom sits on top of others, or stands over 1.2 Å above one and clearly further from the slab, so an upright one counts. Any other is called flat, and can be tilted, puckered or even three-dimensional. Either may be a saddle. One under which a bond of the slab has parted counts apart, as reacted. Reactions, alloying and defects weren't searched for. But for their difference, the energies are of the lower of flat and heaped, and a positive binding is a gain.", "known_errors": "This method missed our own marks against measurements. In r²SCAN+rVV10, dimers' binding on metals had a median error of 47% (0.09 eV; always guessing the measured median gives 34%), too strong in 6 of 14, with the right sign in 10 of 11 changes over 0.1 eV. Lone atoms' binding, nearly all on metals, had a median error of 26% (0.53 eV; always guessing the measured median gives 15%), too strong in 21 of 26, with the right sign in 48 of 62 changes over 0.1 eV. Whether the flat cluster of six is the lower gave the observed wetting in 50 of 59 pairs, and wrongly said 'wets' in 9 and 'does not wet' in 0, while guessing that metals alone are wetted gets 50. No nitride, silica or passivated face was among these. A search of twice the effort from another seed, on 25 random pairs of this sort, ended over 0.1 eV lower for 8 of 129 structures and as much higher for 1 (by at most 1.2 eV, or 11% of that one's binding against free atoms). It found 6 forms that the first hadn't, and missed 3. With a denser mesh (and a metal one layer thicker) or a wider sheet, the binding per atom of 12 clusters of four against free atoms moved by at most 0.09 eV (2%). Heaped less flat moved by at most 0.11 eV (10% of its mean size), but for one case whose new search missed the lowest heap, by 2.0 eV.", "doubts": ["Some of these results are doubtful; see the notes after them."], "energies_eV": {"binding per atom, against lone adatoms": {"r²SCAN+rVV10": 1.57, "PBEsol": 1.9, "rev-vdW-DF2": 1.87, "HSE06+D3(BJ)": 1.55}, "binding of the last atom, against a lone adatom": {"r²SCAN+rVV10": 3.14, "PBEsol": 3.81, "rev-vdW-DF2": 3.75, "HSE06+D3(BJ)": 3.1}, "energy per atom over the bulk metal": {"r²SCAN+rVV10": 4.51, "PBEsol": 4.43, "rev-vdW-DF2": 4.22}, "binding per atom, against free atoms": {"r²SCAN+rVV10": 3.84, "PBEsol": 4.72, "rev-vdW-DF2": 4.51, "HSE06+D3(BJ)": 3.75}}, "agreement_on_the_sign": {"binding per atom, against lone adatoms": "all 4 methods agree"}, "forms_not_found": {"heaped": "Of the heaped structures that r²SCAN+rVV10 followed, 1 reacted with the surface and 6 became flat."}, "reacted_over_the_lowest_intact_in_r²SCAN+rVV10_eV": -0.37, "structures_in_r²SCAN+rVV10": {"surface_cell_ang": [[11.87, 0.0], [-4.94, 11.03]], "flat": {"shape": "a line", "raised_atoms": 0, "distances_between_neighbours_ang": [2.17], "each_atom's_nearest_in_the_slab_ang": ["O 2.01, O 2.10", "O 2.15"], "heights_over_the_clean_slab's_highest_atom_but_H_ang": [0.92, 1.15], "largest_move_of_a_slab_atom_but_H_ang": 0.31, "bader_charge_e": 0.46, "atoms'_Hirshfeld_moments_muB": [0.0, 0.0], "moment_of_the_cell_muB": 0.0, "highest_filled_and_lowest_empty_level_on_the_mesh_from_the_vacuum_eV": [-4.04, -2.97], "binding_within_the_cluster_lifted_off_and_frozen_eV": 3.74, "binding_of_that_frozen_cluster_to_the_slab_eV": 3.94, "distance_to_its_periodic_image_ang": 10.9, "atoms_from_its_middle_ang": ["W -0.56 -0.92 -0.12", "W 0.56 0.92 0.12"], "nearest_slab_atoms_ang": ["O -2.40 -1.11 -0.92", "O 0.48 -2.32 -1.28", "O 1.31 1.42 -1.84", "Hf -1.32 -2.10 -2.62", "Hf -0.76 1.79 -2.34", "Hf 1.73 -0.67 -2.09", "O -0.32 -0.21 -3.04"]}, "reacted": {"shape": "a line", "distances_between_neighbours_ang": [2.22], "each_atom's_nearest_in_the_slab_ang": ["O 1.97", "O 1.97, O 2.11"], "heights_over_the_clean_slab's_highest_atom_but_H_ang": [1.02, 0.94], "slab_bonds_parted": {"Hf–O": 1}, "largest_move_of_a_slab_atom_but_H_ang": 1.78, "bader_charge_e": 0.44, "atoms'_Hirshfeld_moments_muB": [1.1, -1.2], "moment_of_the_cell_muB": 0.0, "highest_filled_and_lowest_empty_level_on_the_mesh_from_the_vacuum_eV": [-4.25, -3.3], "distance_to_its_periodic_image_ang": 9.7, "atoms_from_its_middle_ang": ["W -1.11 0.09 0.04", "W 1.11 -0.09 -0.04"], "nearest_slab_atoms_ang": ["O 1.88 1.46 -0.98", "O -1.86 1.73 -0.74", "O 1.71 -1.09 -1.80", "Hf -0.49 -1.83 -1.98", "Hf -2.92 0.83 -2.31", "Hf 0.06 2.30 -1.76", "Hf 2.87 0.55 -2.59"]}}, "states_in_HSE06+D3(BJ)": {"flat": {"moment_of_the_cell_muB": 0.0, "highest_filled_and_lowest_empty_level_on_the_mesh_from_the_vacuum_eV": [-4.28, -2.59]}, "clean slab": {"band_edges_from_the_vacuum_on_a_2x2_mesh_through_Gamma_eV": [-7.52, -1.91]}}, "lone_adatom": {"binding_against_the_free_atom_eV": {"r²SCAN+rVV10": 2.27, "PBEsol": 2.81, "rev-vdW-DF2": 2.63, "HSE06+D3(BJ)": 2.2}, "in_r²SCAN+rVV10": {"each_atom's_nearest_in_the_slab_ang": ["O 1.96, O 2.10"], "heights_over_the_clean_slab's_highest_atom_but_H_ang": [0.57], "largest_move_of_a_slab_atom_but_H_ang": 0.41, "bader_charge_e": 0.36, "atoms'_Hirshfeld_moments_muB": [1.6], "moment_of_the_cell_muB": 2.0, "highest_filled_and_lowest_empty_level_on_the_mesh_from_the_vacuum_eV": [-4.25, -3.09]}}, "free_atom's_unpaired_electrons": {"r²SCAN+rVV10": 6.0, "PBEsol": 6.0, "rev-vdW-DF2": 6.0, "HSE06+D3(BJ)": 6.0}, "bulk_metal_cohesive_energy_eV": {"r²SCAN+rVV10": 8.35, "PBEsol": 9.14, "rev-vdW-DF2": 8.73}, "clean_slab_in_r²SCAN+rVV10": {"band_edges_from_the_vacuum_on_a_2x2_mesh_through_Gamma_eV": [-6.84, -2.35]}, "notes_on_the_results": {"doubts": ["With 1 and 2 W a reacted structure lies lower in r²SCAN+rVV10, so the intact ones that the energies use are only metastable."]}, "run_times": ["relaxations with a learned potential, and not DFT, 5 runs (109 to 110 atoms): 1 to 8 s each on one shared H100.", "search for a cluster's structures on the learned potential PET-MAD-S v1.6.0, 2 runs (109 to 110 atoms): 218 to 647 s each on 8 vCPUs (AMD EPYC, Intel Xeon).", "search for a cluster's structures on the learned potential PET-OMat-S v1.0.0, 2 runs (109 to 110 atoms): 217 to 664 s each on 8 vCPUs (AMD EPYC).", "r²SCAN+rVV10 points of a first look at a cluster, in the DFT code, 14 runs (109 to 110 atoms): 217 to 866 s each on 8 vCPUs (AMD EPYC).", "r²SCAN+rVV10 points of a first look at a cluster (first steps chosen on PET-MAD-S v1.6.0, corrected to them), in the DFT code, 3 runs (109 to 110 atoms): 328 to 1,033 s each on 8 vCPUs (AMD EPYC).", "r²SCAN+rVV10 points of a first look at a cluster (first steps chosen on PET-OMat-S v1.0.0, corrected to them), in the DFT code, 12 runs (109 to 110 atoms): 285 to 855 s each on 8 vCPUs (AMD EPYC).", "r²SCAN+rVV10 points that relax a cluster, in the DFT code, 7 runs (109 to 110 atoms): 236 to 1,955 s each on 8 vCPUs (AMD EPYC, Intel Xeon).", "r²SCAN+rVV10 points that relax a cluster (first steps chosen on PET-MAD-S v1.6.0, corrected to them), in the DFT code, 3 runs (109 to 110 atoms): 49 to 1,214 s each on 8 vCPUs (AMD EPYC).", "r²SCAN+rVV10 points that relax a cluster (first steps chosen on PET-OMat-S v1.0.0, corrected to them), in the DFT code, 3 runs (109 to 110 atoms): 577 to 1,660 s each on 8 vCPUs (AMD EPYC).", "r²SCAN+rVV10 points that relax a cluster, with the search for lower states, in the DFT code, 3 runs (109 to 110 atoms): 932 to 1,794 s each on 16 vCPUs (AMD EPYC).", "r²SCAN+rVV10 points that relax a cluster, with the search for lower states (first steps chosen on PET-MAD-S v1.6.0, corrected to them), in the DFT code, 2 runs (109 to 110 atoms): 773 to 1,156 s each on 16 vCPUs (AMD EPYC).", "PBEsol points that relax a cluster, with the search for lower states, in the DFT code, 2 runs (109 to 110 atoms): 624 to 757 s each on 16 vCPUs (AMD EPYC).", "rev-vdW-DF2 points that relax a cluster, with the search for lower states, in the DFT code, 2 runs (109 to 110 atoms): 601 to 603 s each on 16 vCPUs (AMD EPYC).", "HSE06+D3(BJ) single point of a cluster on its slab, with the search for lower states, in the DFT code (110 atoms): 174 s on one H200.", "r²SCAN+rVV10 single points of a cluster lifted off its slab, with the search for lower states, in the DFT code (2 atoms): 126 s on 8 vCPUs (AMD EPYC).", "r²SCAN+rVV10 relaxation of a clean slab (108 atoms): 353 s on 16 vCPUs (AMD EPYC).", "test of whether clusters break a slab's bonds, on the learned potential PET-MAD-S v1.6.0 (112 atoms): 264 s on 4 vCPUs (AMD EPYC).", "test of whether clusters break a slab's bonds, on the learned potential PET-OMat-S v1.0.0 (112 atoms): 194 s on 4 vCPUs (AMD EPYC).", "drawing of a cluster's random starts, 14 runs (109 to 114 atoms): 2 to 3 s each on 4 vCPUs (AMD EPYC).", "PBEsol relaxation of a clean slab, 2 runs (108 atoms): 50 to 159 s each on 16 vCPUs (AMD EPYC).", "rev-vdW-DF2 relaxation of a clean slab, 2 runs (108 atoms): 60 to 187 s each on 16 vCPUs (AMD EPYC).", "HSE06+D3(BJ) single point of a cluster on its slab, with the search for lower states, in the DFT code (109 atoms): 139 s on one H100.", "r²SCAN+rVV10 single point of a clean slab, with the search for lower states, in the DFT code (108 atoms): 292 s on 16 vCPUs (AMD EPYC).", "r²SCAN+rVV10 states of a free atom in the DFT code (1 atoms): 43 s on 8 vCPUs (AMD EPYC).", "r²SCAN+rVV10 relaxation of a bulk metal in the DFT code (1 atoms): 11 s on 8 vCPUs (AMD EPYC).", "r²SCAN+rVV10 single point of a clean slab, for its band edges, in the DFT code (108 atoms): 10 s on one H200.", "PBEsol single point of a clean slab, with the search for lower states, in the DFT code (108 atoms): 125 s on 16 vCPUs (AMD EPYC).", "PBEsol states of a free atom in the DFT code (1 atoms): 14 s on 8 vCPUs (AMD EPYC).", "PBEsol relaxation of a bulk metal in the DFT code (1 atoms): 8 s on 8 vCPUs (AMD EPYC).", "rev-vdW-DF2 single point of a clean slab, with the search for lower states, in the DFT code (108 atoms): 132 s on 16 vCPUs (AMD EPYC).", "rev-vdW-DF2 states of a free atom in the DFT code (1 atoms): 27 s on 8 vCPUs (AMD EPYC).", "rev-vdW-DF2 relaxation of a bulk metal in the DFT code (1 atoms): 9 s on 8 vCPUs (AMD EPYC).", "HSE06+D3(BJ) single point of a clean slab, with the search for lower states, in the DFT code (108 atoms): 84 s on one H200.", "HSE06+D3(BJ) states of a free atom in the DFT code (1 atoms): 36 s on 8 vCPUs (AMD EPYC).", "HSE06+D3(BJ) single point of a clean slab, for its band edges, in the DFT code (108 atoms): 15 s on one H200."]}